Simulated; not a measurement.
{"property": "ideal tensile strength", "host": "Si", "host_structure": "diamond-cubic", "load": "tension along [1 1 1]", "guest": "N on 1 of 16 Si sites", "cell": "Si15N", "series": ["The ideal strength of diamond-cubic Si in tension along [1 1 1], with a guest on 1 of 16 Si sites", "The ideal strength of diamond-cubic Si in tension along [1 1 1], by its share of N on Si sites"], "definition": "The crystal is stretched along [1 1 1], which is z, with its atoms and the other five stresses relaxed. The x axis is along [1 -1 0]. The guests form an ordered, neutral superlattice, whether or not so much would dissolve. Its planes of guests can set the peak, so a random solution's strength may be quite different. The ideal strength is the first peak of the true stress against the engineering strain, along a path that keeps the cell's periodicity and the symmetry that the load leaves. It is an upper bound for a crystal with no defects, and real ones usually fail far below it.", "method": "r²SCAN, PBEsol and RPBE each relaxed the crystal and followed its own path, in VASP 6.6.1 (a patched build), in a cell of 16 atoms with 216 k-points and Gaussian smearing of 0.1 eV. All values are from plane waves to 600 eV and the PAW datasets Si and N_GW_new. Stresses were corrected for the basis's Pulay stress. An optimiser of ours relaxed whatever the load's symmetry leaves free, until what was left should change the stress by about 1% or 0.02 GPa, though a point, even the peak, can be some 6% high where the crystal is about to give way. The highest point was then nudged, within that symmetry, and relaxed again more tightly. A fall of under 2% or 0.1 GPa isn't counted as a peak. The peak is the highest calculated point, so its strain can be off by half a step, and its stress can be about 2% low. HSE06 is a single point at r²SCAN's peak, on 16 k-points. Its stress is the slope of its energy along that path, with r²SCAN's change to the finer mesh added, so it only estimates its own peak. The runs had no spin. With no load, the cell was also relaxed from a shake, which found nothing over 0.015 eV lower. It was then relaxed with each unlike bond of the guest pulled open by 1 Å, and with two open, which led to a form that is 0.06 eV lower, and was kept. The pure host's path, on its own usual k-mesh, was tested near its highest stress, and further back if it was unstable there. The test took the phonons by finite displacements (Phonopy), at the 16 wavevectors of a supercell of 32 atoms with 54 k-points, and long waves in every direction from the elastic constants under that stress. It misses instabilities at other wavevectors, and any that has healed by that strain. Wavevectors are in the conventional cell's reciprocal vectors. Gaps are those on the k-mesh. There is no spin–orbit coupling, zero-point motion or temperature.", "known_errors": "Values of this sort haven't been checked against measurements. In a sample of cases, a finer k-mesh with less smearing moved most peaks by under 1%, but several metals' by up to 7%. Where a curve pauses, the mesh can also decide whether that pause counts as the first peak, and so change the value severalfold. Single points in a second code, our DFT code, on the same structures gave most peak stresses within 2%, and all over 1 GPa within 6%. Where PBEsol's peak was estimated in the same way as HSE06's, as a test, it missed that functional's own by 1% at the median, but by over 10% in a few cases. With free carriers the first slope is less certain than the peak. On the finer mesh with less smearing it rose by 6% with B in Si, though it didn't move with Si in AlN.", "doubts": ["Some of these results are doubtful; see the notes after them."], "peak_stress_GPa": {"r2SCAN": 17.7, "PBEsol": 16.5, "RPBE": 14.7, "HSE06": 18.5}, "agreement": "The methods span 3.8 GPa, or 23% of their mean size.", "strain_at_the_peak_percent": {"r2SCAN": 17.5, "PBEsol": 18.7, "RPBE": 17.5}, "how_the_path_ends": {"r2SCAN, PBEsol and RPBE": "The stress passes through a smooth peak."}, "earlier_instability": "Whether a distortion that the path forbids sets in earlier wasn't tested. In r²SCAN, in the pure host, no tested phonon or long wave is clearly unstable at a strain of 15.0%, where the stress is 96% of its highest.", "pure_host_peak_stress_on_the_same_k_points_GPa": {"r2SCAN": 21.4, "PBEsol": 20.2, "RPBE": 18.4}, "change_from_the_pure_host_percent": {"r2SCAN": -17.3, "PBEsol": -18.2, "RPBE": -20.1}, "agreement_on_the_change": "The methods agree on the sign. They span 2.8 percentage points, or 15% of their mean size.", "unstrained_crystal": {"space_group": "R3m (160)", "conventional_cell_to_which_the_indices_refer_as_a_mean_over_the_supercell": {"r2SCAN": {"a_ang": 5.347, "alpha": 88.57, "beta": 88.57, "gamma": 88.57}, "PBEsol": {"a_ang": 5.332, "alpha": 88.73, "beta": 88.73, "gamma": 88.73}, "RPBE": {"a_ang": 5.406, "alpha": 88.54, "beta": 88.54, "gamma": 88.54}}, "volume_that_the_guest_adds_good_to_about_1_r2SCAN_ang3": -16.5, "structure_r2SCAN": {"cell_ang": [[-3.733, -2.155, 6.326], [7.467, 0.0, 0.0], [3.733, 6.466, 0.0]], "atoms_ang": ["Si 0.000 0.000 2.827", "Si 0.000 2.240 3.221", "Si 0.000 2.469 5.569", "Si 1.940 -1.120 3.221", "Si 2.139 -1.235 5.569", "Si 5.588 3.226 -0.043", "Si 5.590 3.228 2.299", "Si -1.940 -1.120 3.221", "Si -2.139 -1.235 5.569", "Si 1.879 3.226 -0.043", "Si 1.876 3.228 2.299", "Si 3.733 0.014 -0.043", "Si 3.733 0.011 2.299", "Si 3.733 2.155 3.165", "Si 3.733 2.155 5.514", "N 0.000 0.000 -0.360"]}}, "path_r2SCAN": {"columns": ["strain_percent", "stress_GPa", "energy_meV_per_atom", "volume_change_percent", "strain_along_x_percent", "strain_along_y_percent", "the_Si–Si_bond_that_stretches_most_ang", "gap_eV"], "rows": ["0.0 | -0.02 | 0.0 | 0.0 | 0.0 | 0.0 | 2.342 | 0.0", "1.0 | 1.53 | 0.9 | 0.7 | -0.1 | -0.1 | 2.357 | 0.0", "2.5 | 3.75 | 5.6 | 1.8 | -0.4 | -0.4 | 2.381 | 0.0", "5.0 | 7.28 | 22.0 | 3.6 | -0.7 | -0.7 | 2.425 | 0.0", "7.5 | 10.5 | 48.2 | 5.5 | -0.9 | -0.9 | 2.474 | 0.0", "10.0 | 13.3 | 83.1 | 7.5 | -1.2 | -1.2 | 2.531 | 0.0", "12.5 | 15.6 | 125.2 | 9.6 | -1.3 | -1.3 | 2.598 | 0.0", "15.0 | 17.2 | 172.7 | 11.7 | -1.4 | -1.4 | 2.676 | 0.0", "17.5 | 17.7 | 223.3 | 13.8 | -1.6 | -1.6 | 2.781 | 0.0", "20.0 | 17.2 | 273.5 | 15.8 | -1.8 | -1.8 | 2.911 | 0.0"]}, "path_PBEsol_strain_percent_and_stress_GPa": "0.0 0.0; 1.0 1.15; 2.5 3.07; 5.0 6.25; 7.5 9.24; 10.0 11.9; 12.5 14.1; 15.0 15.8; 17.5 16.5; 18.7 16.5; 20.0 16.5; 22.5 15.3", "path_RPBE_strain_percent_and_stress_GPa": "0.0 0.0; 1.0 1.31; 2.5 3.26; 5.0 6.37; 7.5 9.17; 10.0 11.5; 12.5 13.4; 15.0 14.6; 17.5 14.7; 18.8 14.6; 20.0 13.9", "at_the_highest_stress_r2SCAN": {"space_group": "R3m (160)", "stresses_xx_yy_zz_yz_xz_xy_GPa_tension_positive": [0.0, 0.0, 17.7, 0.0, 0.0, 0.0], "bonds_in_the_cell_with_their_lengths_unstrained_and_here_ang": ["3 Si–Si: 2.34 to 2.78", "1 Si–Si: 2.35 to 2.69", "3 Si–Si: 2.36 to 2.58", "6 Si–Si: 2.31 to 2.36", "6 Si–Si: 2.43 to 2.48", "3 Si–Si: 2.31 to 2.34", "3 Si–Si: 2.30 to 2.32", "3 Si–Si: 2.27 to 2.26", "3 Si–N: 1.88 to 1.85"], "structure": {"cell_ang": [[-3.674, -2.121, 7.433], [7.348, 0.0, 0.0], [3.674, 6.364, 0.0]], "atoms_ang": ["Si 0.000 0.000 3.597", "Si 0.000 2.243 3.874", "Si 0.000 2.426 6.449", "Si 1.942 -1.121 3.874", "Si 2.101 -1.213 6.449", "Si 5.528 3.191 -0.054", "Si 5.516 3.185 2.727", "Si -1.942 -1.121 3.874", "Si -2.101 -1.213 6.449", "Si 1.821 3.191 -0.054", "Si 1.832 3.185 2.727", "Si 3.674 -0.019 -0.054", "Si 3.674 -0.006 2.727", "Si 3.674 2.121 3.702", "Si 3.674 2.121 6.393", "N 0.000 0.000 -0.647"]}}, "gaps_there_on_HSE06's_mesh_eV": {"HSE06": 0.0, "r2SCAN": 0.0}, "notes_on_the_results": {"doubts": ["At the highest stress, r²SCAN has a state with moments of up to 0.2 μB that is 4.3 meV an atom lower. On the same structure its stress is about 17.9 GPa, against 17.7 without spin.", "The guest's cell distorts with no load, and only one of that distortion's orientations to the load was followed."]}, "run_times": ["r²SCAN relaxation of the crystal, in VASP, 2 runs (2 atoms): 11 to 70 s each on 16 vCPUs (AMD EPYC).", "r²SCAN relaxations of the crystal with its guest, in VASP (16 atoms): 814 s on 32 vCPUs (AMD EPYC).", "r²SCAN relaxation of the crystal, in VASP, 2 runs (16 atoms): 1,451 to 4,718 s each on 32 vCPUs (AMD EPYC, Intel Xeon).", "r²SCAN relaxations along the path, in VASP, 2 runs (16 atoms): 167 to 1,256 s each on 32 vCPUs (AMD EPYC).", "r²SCAN relaxations along the path, in VASP, 2 runs (2 atoms): 418 to 501 s each on 16 vCPUs (AMD EPYC).", "r²SCAN phonons and stiffness of the unstrained crystal, in VASP (32 atoms): 748 s on 32 vCPUs (AMD EPYC).", "r²SCAN phonons and stiffness of the strained crystal, in VASP (32 atoms): 758 s on 32 vCPUs (AMD EPYC).", "r²SCAN single point at the peak, and a trial of moments, in VASP (16 atoms): 252 s on 32 vCPUs (AMD EPYC).", "HSE06 single point at the peak, in VASP (16 atoms): 360 s on 32 vCPUs (AMD EPYC).", "r²SCAN single point at the peak, in VASP (16 atoms): 28 s on 32 vCPUs (AMD EPYC).", "PBEsol relaxation of the crystal, in VASP (16 atoms): 246 s on 32 vCPUs (AMD EPYC).", "PBEsol relaxations along the path, in VASP (16 atoms): 1,042 s on 32 vCPUs (AMD EPYC).", "PBEsol relaxation of the crystal, in VASP (2 atoms): 8 s on 16 vCPUs (AMD EPYC).", "PBEsol relaxations along the path, in VASP (2 atoms): 137 s on 16 vCPUs (AMD EPYC).", "RPBE relaxation of the crystal, in VASP (16 atoms): 202 s on 32 vCPUs (AMD EPYC).", "RPBE relaxations along the path, in VASP, 2 runs (16 atoms): 172 to 1,363 s each on 32 vCPUs (AMD EPYC).", "RPBE relaxation of the crystal, in VASP (2 atoms): 9 s on 16 vCPUs (AMD EPYC).", "RPBE relaxations along the path, in VASP (2 atoms): 138 s on 16 vCPUs (AMD EPYC)."]}